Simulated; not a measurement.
{"formula": "TaMnB", "space_group": "P-62m", "property": "Bader charges", "method": {"name": "r²SCAN, with Bader's analysis of the density", "program": "our DFT code", "known_error": "In our tests on over 100 crystals, our DFT code's and VASP's mean charges of an element differed by 0.01 e in the median, and by about 0.3 e at most, in perchlorates, where our DFT code's match a calculation with all the electrons."}, "notes": ["Sites are numbered by element in the order of the structure's list, and are given only where an element's atoms differ by 0.05 e or more.", "A Bader charge is not an oxidation state: in a salt it's usually smaller, and in an alloy it also counts how the atoms share the space.", "Our own script averages the atoms' charges, and gives any maximum of the density on a bond between two like atoms of a non-metal or metalloid to those atoms.", "Electrons between the atoms, as in an electride, count as an atom's unless the density has a maximum there.", "The values leave out spin–orbit coupling."], "structure": {"cell": {"a": 6.098, "c": 3.055}, "sites": [["Ta", "3f", 0.408, 0, 0], ["Mn", "3g", 0.7538, 0, 0.5], ["B", "1a", 0, 0, 0], ["B", "2d", "1/3", "2/3", 0.5]], "relaxed_in": "r²SCAN", "starting_structure": "a guess, made by putting other elements into another crystal's structure, and relaxing or resizing it with learned potentials"}, "values": {"mean_charges_e": {"Ta": 1.37, "Mn": -0.05, "B": -1.32}, "charges_of_unlike_sites_e": {"B1": -1.05, "B2": -1.45}, "mean_basin_volumes_Å3": {"Ta": 12.0, "Mn": 10.7, "B": 10.2}}, "ground_state": {"method": "r²SCAN", "program": "our DFT code", "energy_above_hull_meV_per_atom": 19, "magnetic_order": "none"}, "run_times": {"this_property": ["Our DFT code, r²SCAN single point with Bader charges (9 atoms, 1,024 k-points): 37 s on 4 vCPUs (AMD EPYC)."]}}